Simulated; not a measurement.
{"material": "Pm-3m NiAl(110) on Pnma LaLuO₃(100)", "family": "metals on semiconductors and insulators", "design": {"substrate": "LaLuO3", "film": "NiAl", "fit": 1}, "method": "One abrupt interface between two stoichiometric slabs in vacuum, at 0 K, with the film strained to the substrate. Indices are on the axes of each space group's standard setting. Each crystal was relaxed beforehand in r²SCAN+rVV10 in VASP. The learned potential PET-MAD ranked its faces and endings, and with D3 chose the arrangement, and but for magnetic metals and some other magnets set the film's thinning and inner displacements and each slab's far face, which DFT holds as they are. r²SCAN+rVV10 in our DFT code (PAW, 480 eV, dipole correction) relaxed up to 6 Å on each side of the interface, and the same atoms of each slab alone, for up to three pairs of endings. The values are those of the pair with the highest work of separation less the cost of its two cuts, which is the potential's less what the bare slabs gain in DFT. Band edges are those of the unstrained bulk crystals in HSE06, plus any spin–orbit shift from r²SCAN in VASP, lined up by the atoms' potentials in each slab's middle, and followed to the interface along any field there.", "check_against_measurements": {"summary": "The barriers were compared with published measurements on 249 pairs, whatever face was measured and with a pair's two barriers related by its measured gap, and were 0.45 eV off for electrons and 0.53 for holes (root mean square), with the largest misses on wide gaps. Their differences between two substrates under one metal beat predicting none, though for electrons only narrowly without the gaps of over 5 eV, but those between two metals on one substrate didn't: they were 0.44 eV off against 0.38, though 70% of those measured at 0.2 eV or more had the right sign. The works were compared with those of 62 pairs, mostly from liquid drops on ceramics or glass and then raised by 28% (the median by which the solid metals' calculated surface energies exceed their liquids' measured surface tensions), and were 0.76 J/m² too high on average, most of all on nitrides, SiC and diamond, and their differences were worse than predicting none (1.04 against 0.54 J/m²). The dipole is unchecked. Where two metals' barriers were calculated to differ by 0.65 eV or more, the measured difference was typically a third of that, so a ranking of metals is the calculation's, and may not hold in real contacts. The 25 electron barriers that were calculated at 0.6 eV or less, with 1.5 eV or more for holes, were 0.5 eV too low on average. About a fifth of the library was added after this comparison: most of its magnets, ordered alloys and semimetals, every crystal of over 24 atoms, and those with Pr, Nd or a noble gas. Eleven electron barriers with those metals, seven of them Cr's, were then 0.77 eV off, or 0.43 without Cr on BN, which was 2.2 eV too low. Three more were stopped unfinished.", "properties": {"electron barrier": {"bar": "missed, with an error in a change of substrate of 0.63 eV, against a bar of 0.40 and 1.31 for predicting no change", "least_change_taken_as_resolved": "0.65 eV"}, "hole barrier": {"bar": "missed, with an error in a change of substrate of 0.80 eV, against a bar of 0.40 and 1.71 for predicting no change", "least_change_taken_as_resolved": "0.8 eV"}}, "failed": {"a barrier's change between two metals on one substrate": "an error of 0.44 eV, against a bar of 0.40 and 0.38 for predicting no change", "work of separation": "an error in a change of 1.04 J/m², against a bar of 0.45 and 0.54 for predicting no change"}}, "known_limit": "Against measurements of liquid metals on crystals with a gap, this method's works of separation did worse than predicting no change. They are those of ideal, clean faces, and can be many times the measured ones, above all on diamond, SiC and nitrides. Where our DFT code holds a lanthanide's 4f shell in the core, it uses pslibrary's PAW files with an added f projector. That projector was set by agreement with VASP, so a repeat in VASP isn't wholly independent.", "warnings": ["The 4f electrons of Lu are held in the core, as for a trivalent atom, by pslibrary's PAW files with an added f projector that was set by agreement with VASP.", "Nothing tests how far the two crystals would react in time, or whether this interface could be grown. Other faces, endings or oxygen contents can give very different values."], "substrate": {"formula": "LaLuO3", "space_group": "Pnma", "lattice_lengths_A": [5.956, 8.295, 5.778], "face": "(100)", "cells_in_the_ending": 1, "outer_planes_before_relaxing": "O₂, LaLu₂O at 1.0 Å, LaO at 1.5 Å, O₂ at 2.3 Å", "on_the_relaxed_bare_face": "each element's outermost atom lies at a depth of 0.0 Å for O, 0.7 Å for La and 0.9 Å for Lu", "hse06_gap_eV": 6.56, "r2scan_rvv10_gap_without_spin_orbit_coupling_eV": 5.11, "spin_orbit_coupling_included": true, "bare_ionisation_energy_eV": 6.59, "bare_electron_affinity_eV": 0.04}, "film": {"formula": "NiAl", "space_group": "Pm-3m", "lattice_lengths_A": [2.857, 2.857, 2.857], "face": "(110)", "cells_in_the_ending": 1, "outer_planes_before_relaxing": "NiAl, NiAl at 2.0 Å", "on_the_relaxed_bare_face": "each element's outermost atom lies at a depth of 0.0 Å for Al and 0.2 Å for Ni", "note": "The lattice lengths are the unstrained crystal's, and the bare levels the strained film's.", "bare_work_function_eV": 4.92}, "fit": "4 cells of NiAl(110) on 1 of LaLuO₃(100), with [001] along [001], in 47.9 Å² and 118 atoms; the film is strained by +2.6% and +1.1% in the plane and −0.6% along its normal", "values": {"electron_barrier_eV": 3.28, "hole_barrier_eV": 3.28, "work_of_separation_J_per_m2": 1.65, "shortest_distance_across_A": 1.81, "interface_dipole_eV": 1.6}, "standard_errors": {}, "definitions": {"electron_barrier_eV": "The substrate's conduction edge less the Fermi level.", "hole_barrier_eV": "The Fermi level less the substrate's valence edge.", "work_of_separation_J_per_m2": "The energy to part the interface into two relaxed slabs, with the film still strained.", "shortest_distance_across_A": "The shortest distance between an atom of the substrate and one of the film.", "interface_dipole_eV": "How far joining raises the film's levels against the substrate's, from where a common vacuum level puts them."}, "search": ["the learned potential PET-MAD, with D3's dispersion, relaxed 32 placings, and has a work of separation of 1.66 J/m² for this one", "LaLuO₃ ends, before relaxing and in one cell of its face, in O₂, LaLu₂O at 1.0 Å, LaO at 1.5 Å, O₂ at 2.3 Å", "NiAl ends, before relaxing and in one cell of its face, in NiAl, NiAl at 2.0 Å"], "other_endings": [], "bonding": "shortest distance across 1.81 Å (Al–O, the film's atom first); contacts within 1.17 times their covalent radii and 0.7 Å of both atoms' shortest: Al–O 4.2 per nm² at 1.81 Å, Ni–La 4.2 per nm² at 3.01–3.49 Å, Al–Lu 4.2 per nm² at 3.26 Å", "structure": {"cell_A": [[5.778, 0.0, 0.0], [0.0, 8.295, 0.0], [0.0, 0.0, 44.8]], "symbols": "O O La O Lu Lu O La O O O O La O Lu Lu O La O O O O La O Lu Lu O La O O O O La O Lu Lu O La O O O O La O Lu Lu O La O O O O La O Lu Lu O La O O O O La O Lu Lu O La O O Ni Al Ni Al Ni Al Ni Al Ni Al Ni Al Ni Al Ni Al Ni Al Ni Al Ni Al Ni Al Ni Al Ni Al Ni Al Ni Al Ni Al Ni Al Ni Al Ni Al Ni Al Ni Al Ni Al Ni Al", "substrate_atoms": 70, "positions_from_the_learned_potential_A": [[3.69, 4.01, 6.56], [3.69, 0.13, 6.56], [2.97, 6.22, 7.2], [0.62, 2.07, 7.11], [5.63, 0.1, 7.46], [5.63, 4.05, 7.46], [5.24, 6.22, 7.61], [2.86, 2.08, 7.56], [1.67, 4.7, 8.6], [1.67, 7.74, 8.6], [4.71, 3.67, 9.28], [4.71, 0.48, 9.28], [0.13, 6.22, 10.05], [2.21, 2.07, 10.07], [2.87, 0.0, 10.36], [2.87, 4.14, 10.36], [3.55, 6.22, 10.62], [5.71, 2.07, 10.72], [1.13, 4.66, 11.57], [1.13, 7.78, 11.57], [4.02, 3.64, 12.2], [4.02, 0.51, 12.2], [2.81, 6.22, 13.09], [0.67, 2.07, 13.09], [0.0, 0.0, 13.37], [0.0, 4.15, 13.37], [5.1, 6.22, 13.66], [2.97, 2.07, 13.66], [1.76, 4.66, 14.55], [1.76, 7.78, 14.55], [4.65, 3.64, 15.18], [4.65, 0.51, 15.18], [0.08, 6.22, 16.06], [2.22, 2.07, 16.07], [2.89, 0.0, 16.35], [2.89, 4.15, 16.35], [3.56, 6.22, 16.63], [5.7, 2.07, 16.64], [1.13, 4.66, 17.53], [1.13, 7.78, 17.53], [4.02, 3.64, 18.16], [4.02, 0.51, 18.16], [2.81, 6.22, 19.04], [0.67, 2.07, 19.05], [0.0, 0.0, 19.33], [0.0, 4.15, 19.33], [5.1, 6.22, 19.61], [2.97, 2.07, 19.62], [1.76, 4.66, 20.51], [1.76, 7.78, 20.51], [4.64, 3.63, 21.12], [4.64, 0.51, 21.12], [0.06, 6.22, 22.05], [2.22, 2.07, 22.04], [2.89, 0.0, 22.3], [2.89, 4.14, 22.3], [3.52, 6.22, 22.58], [5.68, 2.07, 22.6], [1.1, 4.61, 23.46], [1.1, 7.83, 23.46], [4.04, 3.64, 24.12], [4.04, 0.51, 24.11], [2.88, 6.22, 24.98], [0.58, 2.07, 24.94], [0.03, 8.24, 25.26], [0.03, 4.2, 25.26], [5.15, 6.22, 25.19], [2.83, 2.07, 25.49], [1.98, 4.36, 26.22], [1.98, 8.07, 26.22], [3.29, 4.15, 38.12], [4.73, 6.22, 38.24], [3.29, 6.22, 36.16], [4.73, 4.14, 36.21], [3.29, 4.14, 34.21], [4.73, 6.22, 34.2], [3.28, 6.22, 32.2], [4.73, 4.14, 32.2], [3.25, 4.13, 30.21], [4.74, 6.21, 30.28], [3.39, 6.21, 28.39], [4.71, 4.1, 28.26], [3.29, 8.29, 38.12], [4.73, 2.07, 38.24], [3.29, 2.07, 36.16], [4.73, 8.29, 36.21], [3.29, 8.29, 34.21], [4.73, 2.07, 34.2], [3.28, 2.07, 32.19], [4.73, 8.29, 32.2], [3.25, 0.0, 30.21], [4.75, 2.07, 30.24], [3.31, 2.06, 28.35], [4.71, 0.03, 28.26], [0.4, 4.15, 38.12], [1.84, 6.22, 38.24], [0.4, 6.22, 36.16], [1.84, 4.14, 36.21], [0.4, 4.14, 34.21], [1.84, 6.22, 34.2], [0.41, 6.21, 32.2], [1.84, 4.14, 32.21], [0.43, 4.14, 30.2], [1.83, 6.21, 30.17], [0.28, 6.21, 28.33], [1.86, 4.18, 28.02], [0.4, 8.29, 38.12], [1.84, 2.07, 38.24], [0.4, 2.07, 36.16], [1.84, 8.29, 36.21], [0.4, 8.29, 34.21], [1.84, 2.07, 34.2], [0.4, 2.07, 32.2], [1.84, 8.29, 32.21], [0.43, 8.29, 30.2], [1.82, 2.07, 30.18], [0.35, 2.07, 28.25], [1.86, 8.24, 28.02]], "relaxed_positions_A": [[3.69, 4.01, 6.56], [3.69, 0.13, 6.56], [2.97, 6.22, 7.2], [0.62, 2.07, 7.11], [5.63, 0.1, 7.46], [5.63, 4.05, 7.46], [5.24, 6.22, 7.61], [2.86, 2.08, 7.56], [1.67, 4.7, 8.6], [1.67, 7.74, 8.6], [4.71, 3.67, 9.28], [4.71, 0.48, 9.28], [0.13, 6.22, 10.05], [2.21, 2.07, 10.07], [2.87, 0.0, 10.36], [2.87, 4.14, 10.36], [3.55, 6.22, 10.62], [5.71, 2.07, 10.72], [1.13, 4.66, 11.57], [1.13, 7.78, 11.57], [4.02, 3.64, 12.2], [4.02, 0.51, 12.2], [2.81, 6.22, 13.09], [0.67, 2.07, 13.09], [0.0, 0.0, 13.37], [0.0, 4.15, 13.37], [5.1, 6.22, 13.66], [2.97, 2.07, 13.66], [1.76, 4.66, 14.55], [1.76, 7.78, 14.55], [4.65, 3.64, 15.18], [4.65, 0.51, 15.18], [0.08, 6.22, 16.06], [2.22, 2.07, 16.07], [2.89, 0.0, 16.35], [2.89, 4.15, 16.35], [3.56, 6.22, 16.63], [5.7, 2.07, 16.64], [1.13, 4.66, 17.53], [1.13, 7.78, 17.53], [4.02, 3.64, 18.16], [4.02, 0.51, 18.16], [2.81, 6.22, 19.04], [0.67, 2.07, 19.05], [0.0, 0.0, 19.33], [0.0, 4.15, 19.33], [5.1, 6.22, 19.61], [2.97, 2.07, 19.62], [1.76, 4.66, 20.51], [1.76, 7.78, 20.51], [4.64, 3.64, 21.12], [4.64, 0.5, 21.12], [0.05, 6.22, 22.08], [2.25, 2.07, 22.05], [2.89, -0.0, 22.28], [2.89, 4.15, 22.28], [3.5, 6.22, 22.56], [5.71, 2.07, 22.57], [1.12, 4.57, 23.44], [1.12, 7.87, 23.44], [4.02, 3.67, 24.12], [4.02, 0.47, 24.12], [2.92, 6.22, 24.99], [0.54, 2.07, 24.92], [0.04, 8.24, 25.21], [0.04, 4.2, 25.21], [5.19, 6.22, 25.05], [2.81, 2.07, 25.43], [1.94, 4.35, 26.23], [1.94, 8.09, 26.22], [3.3, 4.14, 38.18], [4.74, 6.22, 38.3], [3.3, 6.22, 36.22], [4.74, 4.14, 36.27], [3.3, 4.14, 34.27], [4.74, 6.21, 34.26], [3.28, 6.22, 32.25], [4.75, 4.14, 32.25], [3.27, 4.14, 30.24], [4.76, 6.22, 30.34], [3.41, 6.22, 28.44], [4.73, 4.12, 28.28], [3.3, 8.29, 38.18], [4.74, 2.07, 38.3], [3.3, 2.07, 36.22], [4.74, 8.29, 36.27], [3.3, 8.29, 34.27], [4.74, 2.07, 34.26], [3.29, 2.07, 32.23], [4.75, 8.29, 32.25], [3.27, 0.0, 30.24], [4.76, 2.07, 30.29], [3.34, 2.07, 28.39], [4.73, 0.02, 28.28], [0.41, 4.14, 38.18], [1.85, 6.22, 38.3], [0.41, 6.22, 36.22], [1.85, 4.14, 36.27], [0.41, 4.14, 34.27], [1.86, 6.21, 34.26], [0.43, 6.22, 32.26], [1.85, 4.14, 32.25], [0.44, 4.14, 30.22], [1.84, 6.22, 30.21], [0.28, 6.22, 28.39], [1.88, 4.18, 28.03], [0.41, 8.29, 38.18], [1.85, 2.07, 38.3], [0.41, 2.07, 36.22], [1.85, 8.29, 36.27], [0.41, 8.29, 34.27], [1.86, 2.07, 34.26], [0.41, 2.07, 32.25], [1.85, 8.29, 32.25], [0.44, 8.29, 30.22], [1.83, 2.07, 30.2], [0.35, 2.07, 28.32], [1.88, 8.25, 28.03]], "largest_force_eV_per_A": 0.027}, "run_times": ["structure search with the learned potential PET-MAD and D3 (118 atoms): 182 s on 16 vCPUs (AMD EPYC).", "r²SCAN+rVV10 potentials and edges of a bulk crystal in our DFT code (20 atoms): 13 s on 16 vCPUs (AMD EPYC).", "HSE06 band edges of a bulk crystal in our DFT code (20 atoms): 108 s on 60 vCPUs (AMD EPYC).", "r²SCAN+rVV10 relaxation of a slab in our DFT code, 2 runs (70 to 118 atoms): 144 to 2,041 s each on 16 vCPUs (AMD EPYC, Intel Xeon).", "r²SCAN+rVV10 single point of a slab in our DFT code, 2 runs (70 to 118 atoms): 300 to 2,224 s each on 16 vCPUs (Intel Xeon).", "r²SCAN+rVV10 relaxation of a slab in our DFT code (48 atoms): 184 s on 16 vCPUs (Intel Xeon).", "r²SCAN+rVV10 single point of a slab in our DFT code (48 atoms): 34 s on 16 vCPUs (AMD EPYC)."]}